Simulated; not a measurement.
{"formula": "Ac3Ga5SnO14", "space_group": "P321", "property": "orbital make-up of the electronic states", "method": {"name": "r²SCAN, with Löwdin's projections of the states", "program": "our DFT code", "known_error": "In our tests on 61 crystals, our DFT code and VASP agreed within 0.05 eV on a centre and 1 point on a share nine times in ten, but another choice of orbitals often changes a share by 10 to 60% of itself, and typically moves a centre by 0.1 eV, or by 0.3 for an early metal's d and 0.7 for a metal's p."}, "notes": ["Our DFT code projects the states on free atoms' orbitals, made orthogonal by Löwdin's method, and our own script averages over energy, so counts and shares are approximate.", "A shell's centre is the mean energy of the middle 80% of its filled states, over all its element's atoms, and its marks are the means around their 10% and 90% points. Its count includes its share of the bonds, so a formally empty shell has one too.", "What a shell has below the lowest energy that is counted, as in the 2s bands of N, O and F, is left out, so its count can be short.", "Energies are from the valence-band top, and states are counted down to −12 eV, or −17 for Ga 4s and Sn 5s. A shell may have gaps between its marks, so its centre is a mean and needn't be a level. Weight in a distant band can pull a mark far out, and the centre too.", "The shares of the highest filled and the lowest empty state are means over any states that are degenerate with them. Those within 0.3 eV can differ, since a flatter band nearby can outweigh that state.", "The d shell of Ac is wide enough to take in part of the neighbours' states, so its weight in the filled states can be too high.", "The f shell of Ac is empty in the free atom, so its count is mixed in from other states, and its weight in the filled states depends much on the projection.", "These states are calculated without spin–orbit coupling, which would split Sn 5p.", "The remaining notes are on the crystal's structure and ground state.", "The gap in r²SCAN is typically 20 to 30% too narrow, by our tests."], "caution": "Some of these results are doubtful; see the notes after them.", "values": {"filled_shells": {"Ga 4s": {"electrons_per_atom": 0.5, "centre_eV": -4.97, "lower_mark_eV": -7.6, "upper_mark_eV": -3.3}, "Ga 4p": {"electrons_per_atom": 0.8, "centre_eV": -2.79, "lower_mark_eV": -4.7, "upper_mark_eV": -1.4}, "Ac 6d": {"electrons_per_atom": 1.0, "centre_eV": -2.12, "lower_mark_eV": -4.5, "upper_mark_eV": -0.7}, "Ac 5f": {"electrons_per_atom": 0.4, "centre_eV": -1.83, "lower_mark_eV": -5.0, "upper_mark_eV": -0.4}, "Sn 5s": {"electrons_per_atom": 0.6, "centre_eV": -5.76, "lower_mark_eV": -6.6, "upper_mark_eV": -3.7}, "Sn 5p": {"electrons_per_atom": 0.9, "centre_eV": -3.15, "lower_mark_eV": -4.5, "upper_mark_eV": -1.6}, "O 2p": {"electrons_per_atom": 4.9, "centre_eV": -1.66, "lower_mark_eV": -4.4, "upper_mark_eV": -0.3}}, "shares_within_0.3_eV_of_the_valence_band_top_percent": {"O 2p": 94, "Ac 5f": 1, "Ac 6d": 1, "the rest": 3}, "shares_within_0.3_eV_of_the_conduction_band_bottom_percent": {"Ga 4s": 14, "O 2p": 12, "Sn 5s": 8, "Ac 6d": 4, "Ga 4p": 1, "Ac 5f": 1, "the rest": 60}, "shares_of_the_highest_filled_state_percent": {"O 2p": 95, "Ac 5f": 1, "the rest": 3}, "shares_of_the_lowest_empty_state_percent": {"Ga 4s": 14, "O 2p": 9, "Sn 5s": 8, "Ac 6d": 3, "the rest": 65}}, "structure": {"cell": {"a": 8.441, "c": 5.209}, "sites": [["Ga", "2d", "1/3", "2/3", 0.0259], ["Ga", "3e", 0.244, 0, 0], ["Ac", "3f", 0.5716, 0, 0.5], ["Sn", "1b", 0, 0, 0.5], ["O", "2d", "1/3", "2/3", 0.6791], ["O", "6g", 0.0892, 0.8646, 0.7381], ["O", "6g", 0.1542, 0.4571, 0.1842]], "relaxed_in": "r²SCAN", "starting_structure": "a guess, made by putting other elements into another crystal's structure, and relaxing or resizing it with learned potentials"}, "ground_state": {"method": "r²SCAN", "program": "our DFT code", "energy_above_hull_meV_per_atom": 0, "magnetic_order": "none"}, "notes_on_the_results": {"notes": ["The rest of the states lies in shells that aren't named, such as most elements' outer s, or in no orbital, as between the atoms. At the conduction-band bottom it is so large that the named shells are a poor description. Most metals' empty p shells aren't projected on, so their neighbours' counts and shares take in part of that weight."]}, "run_times": {"this_property": ["Our DFT code, r²SCAN single point with density of states (23 atoms, 80 k-points, 704-point k-mesh for the density of states): 2.0 min on 16 vCPUs (Intel Xeon)."]}}